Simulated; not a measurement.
{"material": "P-6m2 TaN(10-10) on P2₁/c As₂Se₃(010)", "family": "metals on semiconductors and insulators", "design": {"substrate": "As2Se3", "film": "TaN P-6m2", "fit": 1}, "method": "One abrupt interface between two stoichiometric slabs in vacuum, at 0 K, with the film strained to the substrate. Indices are on the axes of each space group's standard setting. Each crystal was relaxed beforehand in r²SCAN+rVV10 in VASP. The learned potential PET-MAD ranked its faces and endings, and with D3 chose the arrangement, and but for magnetic metals and some other magnets set the film's thinning and inner displacements and each slab's far face, which DFT holds as they are. r²SCAN+rVV10 in our DFT code (PAW, 480 eV, dipole correction) relaxed up to 6 Å on each side of the interface, and the same atoms of each slab alone, for up to three pairs of endings. The values are those of the pair with the highest work of separation less the cost of its two cuts, which is the potential's less what the bare slabs gain in DFT. Band edges are those of the unstrained bulk crystals in HSE06, plus any spin–orbit shift from r²SCAN in VASP, lined up by the atoms' potentials in each slab's middle, and followed to the interface along any field there.", "check_against_measurements": {"summary": "The barriers were compared with published measurements on 249 pairs, whatever face was measured and with a pair's two barriers related by its measured gap, and were 0.45 eV off for electrons and 0.53 for holes (root mean square), with the largest misses on wide gaps. Their differences between two substrates under one metal beat predicting none, though for electrons only narrowly without the gaps of over 5 eV, but those between two metals on one substrate didn't: they were 0.44 eV off against 0.38, though 70% of those measured at 0.2 eV or more had the right sign. The works were compared with those of 62 pairs, mostly from liquid drops on ceramics or glass and then raised by 28% (the median by which the solid metals' calculated surface energies exceed their liquids' measured surface tensions), and were 0.76 J/m² too high on average, most of all on nitrides, SiC and diamond, and their differences were worse than predicting none (1.04 against 0.54 J/m²). The dipole is unchecked. Where two metals' barriers were calculated to differ by 0.65 eV or more, the measured difference was typically a third of that, so a ranking of metals is the calculation's, and may not hold in real contacts. The 25 electron barriers that were calculated at 0.6 eV or less, with 1.5 eV or more for holes, were 0.5 eV too low on average. About a fifth of the library was added after this comparison: most of its magnets, ordered alloys and semimetals, every crystal of over 24 atoms, and those with Pr, Nd or a noble gas. Eleven electron barriers with those metals, seven of them Cr's, were then 0.77 eV off, or 0.43 without Cr on BN, which was 2.2 eV too low. Three more were stopped unfinished.", "properties": {"electron barrier": {"bar": "missed, with an error in a change of substrate of 0.63 eV, against a bar of 0.40 and 1.31 for predicting no change", "least_change_taken_as_resolved": "0.65 eV"}, "hole barrier": {"bar": "missed, with an error in a change of substrate of 0.80 eV, against a bar of 0.40 and 1.71 for predicting no change", "least_change_taken_as_resolved": "0.8 eV"}}, "failed": {"a barrier's change between two metals on one substrate": "an error of 0.44 eV, against a bar of 0.40 and 0.38 for predicting no change", "work of separation": "an error in a change of 1.04 J/m², against a bar of 0.45 and 0.54 for predicting no change"}}, "known_limit": "Against measurements of liquid metals on crystals with a gap, this method's works of separation did worse than predicting no change. They are those of ideal, clean faces, and can be many times the measured ones, above all on diamond, SiC and nitrides.", "warnings": ["Nothing tests how far the two crystals would react in time, or whether this interface could be grown. Other faces, endings or oxygen contents can give very different values."], "substrate": {"formula": "As2Se3", "space_group": "P2_1/c", "lattice_lengths_A": [4.306, 9.982, 12.828], "face": "(010)", "cells_in_the_ending": 1, "outer_planes_before_relaxing": "Se₂, As₂Se at 1.0 Å, As₂Se at 2.2 Å, Se₂ at 3.0 Å", "on_the_relaxed_bare_face": "each element's outermost atom lies at a depth of 0.0 Å for Se and 0.8 Å for As", "hse06_gap_eV": 1.96, "r2scan_rvv10_gap_without_spin_orbit_coupling_eV": 1.47, "spin_orbit_coupling_included": true, "bare_ionisation_energy_eV": 5.66, "bare_electron_affinity_eV": 3.7}, "film": {"formula": "TaN", "space_group": "P-6m2", "lattice_lengths_A": [2.931, 2.931, 2.881], "face": "(10-10)", "cells_in_the_ending": 1, "outer_planes_before_relaxing": "N, Ta at 0.8 Å, N at 2.5 Å", "on_the_relaxed_bare_face": "each element's outermost atom lies at a depth of 0.0 Å for N and 0.6 Å for Ta", "note": "The lattice lengths are the unstrained crystal's, and the bare levels the strained film's.", "bare_work_function_eV": 5.42}, "fit": "6 cells of TaN(10-10) on 1 of As₂Se₃(010), with [1-213] along [100], in 52.2 Å² and 110 atoms; the film is strained by +4.8% and −1.7% in the plane and −0.4% along its normal", "values": {"electron_barrier_eV": 1.3, "hole_barrier_eV": 0.67, "work_of_separation_J_per_m2": 0.44, "shortest_distance_across_A": 2.85, "interface_dipole_eV": 0.43}, "standard_errors": {}, "definitions": {"electron_barrier_eV": "The substrate's conduction edge less the Fermi level.", "hole_barrier_eV": "The Fermi level less the substrate's valence edge.", "work_of_separation_J_per_m2": "The energy to part the interface into two relaxed slabs, with the film still strained.", "shortest_distance_across_A": "The shortest distance between an atom of the substrate and one of the film.", "interface_dipole_eV": "How far joining raises the film's levels against the substrate's, from where a common vacuum level puts them."}, "search": ["the learned potential PET-MAD, with D3's dispersion, relaxed 32 placings, and has a work of separation of 0.41 J/m² for this one", "As₂Se₃ ends, before relaxing and in one cell of its face, in Se₂, As₂Se at 1.0 Å, As₂Se at 2.2 Å, Se₂ at 3.0 Å", "TaN ends, before relaxing and in one cell of its face, in N, Ta at 0.8 Å, N at 2.5 Å"], "other_endings": [], "bonding": "shortest distance across 2.85 Å (N–Se, the film's atom first); contacts within 1.17 times their covalent radii and 0.7 Å of both atoms' shortest: Ta–Se 3.8 per nm² at 3.06–3.16 Å", "structure": {"cell_A": [[4.306, 0.0, 0.0], [-0.109, 12.122, 0.0], [0.0, 0.0, 50.4]], "symbols": "Se Se As As Se Se As As Se Se Se Se As As Se Se As As Se Se Se Se As As Se Se As As Se Se Se Se As As Se Se As As Se Se Se Se As As Se Se As As Se Se Ta N Ta N Ta N Ta N Ta N Ta N Ta N Ta N Ta N Ta N Ta N Ta N Ta N Ta N Ta N Ta N Ta N Ta N Ta N Ta N Ta N Ta N Ta N Ta N Ta N Ta N Ta N Ta N Ta N Ta N", "substrate_atoms": 50, "positions_from_the_learned_potential_A": [[2.31, 10.37, 7.14], [2.38, 4.96, 7.3], [3.85, 12.05, 7.99], [3.94, 3.3, 8.13], [0.33, 7.64, 8.19], [2.53, 1.57, 9.13], [1.75, 9.35, 9.23], [1.75, 6.02, 9.34], [0.17, 11.0, 10.05], [0.22, 4.33, 10.23], [4.12, 7.92, 12.13], [4.18, 1.18, 12.41], [2.62, 6.2, 12.97], [2.61, 2.86, 13.19], [1.81, 10.65, 13.24], [4.01, 4.59, 14.2], [0.4, 8.92, 14.25], [0.52, 0.13, 14.46], [1.97, 7.25, 15.03], [2.02, 1.86, 15.31], [2.17, 10.26, 17.12], [2.23, 4.88, 17.4], [3.68, 11.99, 17.97], [3.8, 3.2, 18.18], [0.18, 7.53, 18.23], [2.39, 1.47, 19.19], [1.59, 9.26, 19.24], [1.58, 5.93, 19.46], [0.02, 10.94, 20.02], [0.07, 4.2, 20.3], [4.12, 7.92, 22.11], [4.18, 1.18, 22.39], [2.62, 6.2, 22.96], [2.61, 2.86, 23.17], [1.81, 10.65, 23.22], [4.01, 4.59, 24.18], [0.4, 8.92, 24.23], [0.52, 0.13, 24.45], [1.97, 7.25, 25.01], [2.02, 1.86, 25.29], [2.34, 10.25, 27.26], [2.41, 4.97, 27.37], [3.85, 12.04, 27.95], [3.94, 3.21, 28.0], [0.36, 7.59, 28.55], [2.56, 1.53, 29.14], [1.79, 9.36, 29.44], [1.83, 5.87, 29.53], [0.15, 11.04, 30.05], [0.2, 4.18, 30.12], [0.45, 3.58, 43.26], [0.43, 5.6, 42.45], [3.67, 4.59, 40.78], [3.65, 6.61, 39.92], [0.45, 3.58, 38.25], [0.43, 5.6, 37.4], [3.68, 4.58, 35.72], [3.65, 6.61, 34.9], [2.59, 5.61, 33.14], [0.45, 5.62, 32.54], [0.42, 7.62, 43.26], [0.39, 9.64, 42.45], [3.64, 8.63, 40.78], [3.61, 10.65, 39.92], [0.41, 7.62, 38.25], [0.4, 9.64, 37.4], [3.64, 8.63, 35.72], [3.62, 10.65, 34.89], [2.56, 9.65, 33.14], [0.41, 9.63, 32.54], [2.59, 5.6, 43.26], [2.57, 7.62, 42.45], [1.5, 6.61, 40.78], [1.48, 8.63, 39.92], [2.58, 5.6, 38.25], [2.57, 7.62, 37.4], [1.5, 6.61, 35.72], [1.49, 8.63, 34.9], [0.42, 7.63, 33.15], [2.57, 7.62, 32.54], [0.38, 11.66, 43.26], [0.47, 1.56, 42.45], [3.71, 0.55, 40.78], [3.68, 2.57, 39.92], [0.38, 11.66, 38.25], [0.47, 1.56, 37.4], [3.71, 0.55, 35.71], [3.69, 2.57, 34.89], [2.63, 1.56, 33.12], [0.47, 1.56, 32.54], [2.55, 9.64, 43.26], [2.53, 11.66, 42.45], [1.47, 10.65, 40.78], [1.55, 0.55, 39.92], [2.55, 9.64, 38.25], [2.53, 11.66, 37.4], [1.47, 10.65, 35.72], [1.56, 0.55, 34.89], [0.39, 11.68, 33.11], [2.53, 11.66, 32.54], [2.62, 1.56, 43.26], [2.6, 3.58, 42.45], [1.54, 2.57, 40.78], [1.51, 4.59, 39.92], [2.62, 1.56, 38.25], [2.6, 3.58, 37.4], [1.54, 2.57, 35.71], [1.52, 4.59, 34.89], [0.46, 3.58, 33.11], [2.6, 3.59, 32.55]], "relaxed_positions_A": [[2.31, 10.37, 7.14], [2.38, 4.96, 7.3], [3.85, 12.05, 7.99], [3.94, 3.3, 8.13], [0.33, 7.64, 8.19], [2.53, 1.57, 9.13], [1.75, 9.35, 9.23], [1.75, 6.02, 9.34], [0.17, 11.0, 10.05], [0.22, 4.33, 10.23], [4.12, 7.92, 12.13], [4.18, 1.18, 12.41], [2.62, 6.2, 12.97], [2.61, 2.86, 13.19], [1.81, 10.65, 13.24], [4.01, 4.59, 14.2], [0.4, 8.92, 14.25], [0.52, 0.13, 14.46], [1.97, 7.25, 15.03], [2.02, 1.86, 15.31], [2.17, 10.26, 17.12], [2.23, 4.88, 17.4], [3.68, 11.99, 17.97], [3.8, 3.2, 18.18], [0.18, 7.53, 18.23], [2.39, 1.47, 19.19], [1.59, 9.26, 19.24], [1.58, 5.93, 19.46], [0.02, 10.94, 20.02], [0.07, 4.2, 20.3], [4.12, 7.92, 22.11], [4.18, 1.18, 22.39], [2.62, 6.2, 22.96], [2.61, 2.86, 23.17], [1.81, 10.65, 23.22], [4.01, 4.59, 24.18], [0.4, 8.92, 24.23], [0.52, 0.13, 24.45], [1.97, 7.25, 25.01], [2.02, 1.86, 25.29], [2.33, 10.23, 27.24], [2.39, 4.95, 27.37], [3.82, 12.03, 27.91], [3.93, 3.19, 27.99], [0.37, 7.57, 28.51], [2.53, 1.52, 29.11], [1.76, 9.35, 29.43], [1.81, 5.85, 29.53], [0.12, 11.05, 30.02], [0.17, 4.17, 30.13], [0.46, 3.58, 43.26], [0.44, 5.6, 42.45], [3.68, 4.59, 40.78], [3.66, 6.61, 39.92], [0.46, 3.58, 38.25], [0.44, 5.6, 37.41], [3.68, 4.59, 35.72], [3.66, 6.61, 34.9], [2.6, 5.61, 33.16], [0.45, 5.63, 32.56], [0.43, 7.63, 43.26], [0.41, 9.64, 42.45], [3.65, 8.63, 40.78], [3.62, 10.65, 39.92], [0.42, 7.62, 38.25], [0.41, 9.64, 37.41], [3.65, 8.63, 35.73], [3.63, 10.65, 34.89], [2.56, 9.64, 33.16], [0.41, 9.62, 32.55], [2.6, 5.6, 43.26], [2.58, 7.62, 42.45], [1.51, 6.61, 40.78], [1.49, 8.63, 39.92], [2.6, 5.6, 38.25], [2.58, 7.62, 37.41], [1.51, 6.61, 35.73], [1.49, 8.63, 34.9], [0.42, 7.63, 33.16], [2.58, 7.62, 32.55], [0.39, 11.67, 43.26], [0.48, 1.56, 42.45], [3.72, 0.55, 40.78], [3.7, 2.57, 39.92], [0.39, 11.66, 38.25], [0.48, 1.56, 37.41], [3.72, 0.55, 35.72], [3.7, 2.57, 34.89], [2.63, 1.56, 33.14], [0.48, 1.56, 32.56], [2.56, 9.65, 43.26], [2.54, 11.66, 42.45], [1.48, 10.65, 40.78], [1.56, 0.55, 39.92], [2.56, 9.64, 38.25], [2.54, 11.66, 37.41], [1.47, 10.65, 35.72], [1.56, 0.55, 34.89], [0.39, 11.67, 33.12], [2.53, 11.66, 32.56], [2.64, 1.56, 43.26], [2.61, 3.58, 42.45], [1.55, 2.57, 40.78], [1.52, 4.59, 39.92], [2.63, 1.56, 38.25], [2.61, 3.58, 37.41], [1.55, 2.57, 35.72], [1.53, 4.59, 34.89], [0.47, 3.57, 33.11], [2.61, 3.59, 32.56]], "largest_force_eV_per_A": 0.062}, "run_times": ["structure search with the learned potential PET-MAD and D3 (110 atoms): 215 s on 16 vCPUs (AMD EPYC).", "r²SCAN+rVV10 potentials and edges of a bulk crystal in our DFT code (20 atoms): 7 s on 16 vCPUs (AMD EPYC).", "HSE06 band edges of a bulk crystal in our DFT code (20 atoms): 35 s on 16 vCPUs (AMD EPYC).", "r²SCAN+rVV10 relaxation of a slab in our DFT code, 3 runs (50 to 110 atoms): 64 to 362 s each on 16 vCPUs (Intel Xeon).", "r²SCAN+rVV10 single point of a slab in our DFT code, 3 runs (50 to 110 atoms): 81 to 663 s each on 16 vCPUs (Intel Xeon)."]}